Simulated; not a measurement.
{"formula": "AgAuS2", "space_group": "P2_1/c", "property": "orbital make-up of the electronic states", "method": {"name": "r²SCAN, with Löwdin's projections of the states", "program": "our DFT code", "known_error": "In our tests on 61 crystals, our DFT code and VASP agreed within 0.05 eV on a centre and 1 point on a share nine times in ten, but another choice of orbitals often changes a share by 10 to 60% of itself, and typically moves a centre by 0.1 eV, or by 0.3 for an early metal's d and 0.7 for a metal's p."}, "notes": ["Our DFT code projects the states on free atoms' orbitals, made orthogonal by Löwdin's method, and our own script averages over energy, so counts and shares are approximate.", "A shell's centre is the mean energy of the middle 80% of its filled states, over all its element's atoms, and its marks are the means around their 10% and 90% points. Its count includes its share of the bonds, so a formally empty shell has one too.", "Energies are from the valence-band top, and states are counted down to −12 eV, or −17 for S 3p. A shell may have gaps between its marks, so its centre is a mean and needn't be a level. Weight in a distant band can pull a mark far out, and the centre too.", "The shares of the highest filled and the lowest empty state are means over any states that are degenerate with them. Those within 0.3 eV can differ, since a flatter band nearby can outweigh that state.", "The rest of the states lies in shells that aren't named, such as most elements' outer s, or in no orbital, as between the atoms. Most metals' empty p shells aren't projected on, so their neighbours' counts and shares take in part of that weight.", "These states are calculated without spin–orbit coupling, which would split Au 5d.", "The remaining notes are on the crystal's structure and ground state.", "r²SCAN puts Cu's and Ag's filled d levels too high, so such a compound's gap is typically 0.6 to 1.1 eV too narrow, and can close."], "values": {"filled_shells": {"Ag 4d": {"electrons_per_atom": 9.8, "centre_eV": -3.5, "lower_mark_eV": -4.8, "upper_mark_eV": -2.1}, "Au 5d": {"electrons_per_atom": 9.1, "centre_eV": -4.93, "lower_mark_eV": -6.8, "upper_mark_eV": -2.9}, "S 3p": {"electrons_per_atom": 4.6, "centre_eV": -3.55, "lower_mark_eV": -6.7, "upper_mark_eV": -1.1}}, "shares_within_0.3_eV_of_the_valence_band_top_percent": {"S 3p": 65, "Ag 4d": 20, "Au 5d": 5, "the rest": 10}, "shares_within_0.3_eV_of_the_conduction_band_bottom_percent": {"S 3p": 58, "Au 5d": 27, "Ag 4d": 3, "the rest": 13}, "shares_of_the_highest_filled_state_percent": {"S 3p": 67, "Ag 4d": 18, "Au 5d": 4, "the rest": 10}, "shares_of_the_lowest_empty_state_percent": {"S 3p": 57, "Au 5d": 29, "Ag 4d": 1, "the rest": 12}}, "structure": {"cell": {"a": 6.17, "b": 8.838, "c": 6.444, "beta": 109.27}, "sites": [["Ag", "4e", 0.2166, 0.1134, -0.0016], ["Au", "4e", 0.2803, 0.6333, 0.979], ["S", "4e", 0.0589, 0.6955, 0.2105], ["S", "4e", 0.4965, 0.0467, 0.7359]], "relaxed_in": "r²SCAN", "starting_structure": "a guess, made by putting other elements into another crystal's structure, and relaxing or resizing it with learned potentials"}, "ground_state": {"method": "r²SCAN", "program": "our DFT code", "energy_above_hull_meV_per_atom": 0, "magnetic_order": "none"}, "run_times": {"this_property": ["Our DFT code, r²SCAN single point with density of states (16 atoms, 100 k-points, 630-point k-mesh for the density of states): 46 s on 16 vCPUs (AMD EPYC)."]}}